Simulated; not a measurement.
{"formula": "CsEu(BH4)3", "space_group": "P2_12_12", "property": "effective masses", "method": {"name": "r²SCAN without spin–orbit coupling or phonons, as the bare bands' conductivity masses, averaged over each edge's carriers at 300 K", "program": "The DFT code and BoltzTraP2 26.3.1", "known_error": "We have no test on magnets or on bands as narrow as its holes', whose masses depend strongly on the functional, and whose real carriers often hop as small polarons."}, "notes": ["A carrier's mass is the harmonic mean over directions.", "The distance to the next band is the least at one k-point, among the states within 0.1 eV of the edge.", "A density-of-states mass is that of one band with both spins which would hold as many carriers.", "Spin–orbit coupling on its heavy atoms can change the masses markedly.", "The moments are held in their order, which a real crystal may have lost at 300 K. Another order, even of nearly the same energy, can halve or double a heavy mass.", "Values are capped at 50 mₑ. A heavier mass is only rough, and the interpolation's noise can make it far too light.", "r²SCAN puts europium's filled 4f states too high, so the holes here may be theirs where a real crystal's aren't.", "Coordinates of k are in the reciprocal axes of the conventional cell.", "The remaining notes are on the crystal's structure and ground state.", "r²SCAN can make the volume of a compound of divalent Eu 5% too small.", "r²SCAN puts europium's filled 4f states too high, so the real gap may be much wider than r²SCAN's.", "r²SCAN can choose the wrong magnetic order, or give one to a crystal that really has none."], "caution": "Some of these results are doubtful; see the notes after them.", "values": {"electron_mass_mₑ": 0.81, "electron_masses_by_direction_mₑ": {"along c": 0.47, "along a": 1.0, "along b": 1.9}, "electron_density_of_states_mass_mₑ": 0.62, "effective_density_of_conduction_states_at_300_K_per_cm3": 1.2e+19, "conduction_bottom_at": "Γ", "distance_to_the_next_conduction_band_of_its_spin_eV": 0.31, "distance_to_the_conduction_bottom_of_the_other_spin_eV": 0.42, "hole_mass_mₑ": "over 50", "hole_masses_by_direction_mₑ": {"along c": "over 50", "along b": "over 50", "along a": "over 50"}, "hole_density_of_states_mass_mₑ": 39, "effective_density_of_valence_states_at_300_K_per_cm3": 6.1e+21, "valence_top_at": "near k = (0.21, 0.02, 0)", "distance_to_the_next_valence_band_of_its_spin_eV": 0.0, "distance_to_the_valence_top_of_the_other_spin_eV": "over 3"}, "structure": {"cell": {"a": 7.811, "b": 8.139, "c": 6.028}, "sites": [["Cs", "2a", 0, 0, 0.0475], ["Eu", "2b", 0, 0.5, 0.4831], ["B", "2b", 0, 0.5, 0.9838], ["B", "4c", 0.19, 0.8121, 0.5653], ["H", "4c", 0.0741, 0.602, 0.0982], ["H", "4c", 0.1062, 0.4292, 0.8691], ["H", "4c", 0.0625, 0.7682, 0.6642], ["H", "4c", 0.1839, 0.2777, 0.323], ["H", "4c", 0.2019, 0.745, 0.3845], ["H", "4c", 0.1799, 0.9608, 0.5391]], "relaxed_in": "r²SCAN", "starting_structure": "a guess, made by putting other elements into another crystal's structure, and relaxing or resizing it with learned potentials"}, "ground_state": {"method": "r²SCAN", "program": "dft", "energy_above_hull_meV_per_atom": 0, "magnetic_order": "ferromagnetic", "kind_of_order_is_decided_in_this_method": false}, "notes_on_the_results": {"notes": ["The valence band comes within 0.02 eV of its top at Γ too.", "Holes, whose edge lies at a point near k = (0.21, 0.02, 0): 98 mₑ along c, 170 along b and 210 along a, with a harmonic mean of 140. Their band comes within 0.02 eV of that edge at Γ, where the gap counts as direct. Their density-of-states mass, that of one band with both spins which would hold as many carriers as all their valleys do, is 38.8 mₑ. At the edge's own wavevector, the next band of its spin lies 0.02 eV lower. Among the states within 0.1 eV of the edge, that vertical distance falls to zero. The other spin's edge lies about 4.43 eV lower.", "The gap of these bands, 1.35 eV, is well under HSE06's, 3.40, so their edges may be other states than the real ones, or have other shapes.", "The interpolation failed our checks on a uniform k-mesh of 144 points, so these masses are from one of 384, with any finer points near the band edges.", "The remaining notes are on the crystal's structure and ground state.", "The magnetic order is undecided, since the lowest states are too close to rank with confidence.", "The gap depends on the order: in r²SCAN and on the same k-points, another state, with opposed spins and no net moment, has a gap that is 0.17 eV wider."]}, "run_times": {"this_property": ["r²SCAN single point with band energies, 13 runs (34 atoms, 128 k-points, spin-polarised): from 35 s (bands at 1 k-point) to 2.7 min (bands at 320 k-points) on 16 vCPUs, summing to 16 min.", "BoltzTraP2, band interpolation and Boltzmann transport (34 atoms, 17 bands, 323 irreducible k-points): 5 s on 4 vCPUs (AMD EPYC).", "BoltzTraP2, band interpolation and Boltzmann transport (34 atoms, 17 bands, 970 irreducible k-points): 87 s on 32 vCPUs (AMD EPYC).", "Together these used 4.9 vCPU-hours."]}}